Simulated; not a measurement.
{"property": "nucleation of a metal on a surface: a small cluster, flat against heaped", "metal": "Ag", "atoms": 3, "substrate": "W(110), with half a layer of O in threefold hollows (2×1)", "series": ["Ag clusters on W(110), with half a layer of O in threefold hollows (2×1), by the number of atoms", "Clusters of 3 atoms on W(110), with half a layer of O in threefold hollows (2×1), by the metal", "Clusters of 3 Ag atoms, by the substrate"], "slab": "The slab was cut from the bulk crystal, with 4 atomic layers. The lowest 2 are held at the bulk's places. Its cell has 72 atoms.", "method": "Plane-wave PAW DFT, with a dipole correction, a 3×3 k-mesh and 0.15 eV of Gaussian smearing, from which the energies are extrapolated to none. r²SCAN+rVV10 (cutoff 570 eV) chose the structures. RPBE (510 eV) and PBEsol (510 eV) relaxed those again wherever they give a value, with no wider search. All are on r²SCAN+rVV10's lattice. In the DFT code each final energy had a search for lower electronic states with collinear spins, which doesn't try every magnetic order. There is no spin–orbit, zero-point or thermal term, and no vibrations were calculated. The free atom is in each method's lowest state, which needn't be the real atom's.", "search": "The learned potentials PET-MAD-S v1.6.0 and PET-OMat-S v1.0.0 (with D3) and a third one relaxed 370 random, grown and altered starts, and any that split or came within 4.3 Å of its periodic image was dropped. r²SCAN+rVV10 at 450 eV on a 2×2 k-mesh shifted off Γ began to relax 11 of their low structures, and went on with 5, of which 2 had the full settings. A potential also chose some of the relaxations' steps, but every structure here ends on DFT's own forces (at most 0.06 eV/Å, or 0.08 in the other relaxed methods).", "definitions": "A cluster is heaped if an atom sits on top of others, or stands over 1.2 Å above one and clearly further from the slab, so an upright one counts. Any other is called flat, and can be tilted, puckered or even three-dimensional. Either may be a saddle. One under which a bond of the slab has parted counts apart, as reacted. Reactions, alloying and defects weren't searched for. But for their difference, the energies are of the lower of flat and heaped, and a positive binding is a gain.", "known_errors": "This method missed our own marks against measurements. In r²SCAN+rVV10, dimers' binding on metals had a median error of 47% (0.09 eV; always guessing the measured median gives 34%), too strong in 6 of 14, with the right sign in 10 of 11 changes over 0.1 eV. Lone atoms' binding, nearly all on metals, had a median error of 26% (0.53 eV; always guessing the measured median gives 15%), too strong in 21 of 26, with the right sign in 48 of 62 changes over 0.1 eV. Whether the flat cluster of six is the lower gave the observed wetting in 50 of 59 pairs, and wrongly said 'wets' in 9 and 'does not wet' in 0, while guessing that metals alone are wetted gets 50. No nitride, silica or passivated face was among these. A search of twice the effort from another seed, on 25 random pairs of this sort, ended over 0.1 eV lower for 8 of 129 structures and as much higher for 1 (by at most 1.2 eV, or 11% of that one's binding against free atoms). It found 6 forms that the first hadn't, and missed 3. With a denser mesh (and a metal one layer thicker) or a wider sheet, the binding per atom of 12 clusters of four against free atoms moved by at most 0.09 eV (2%). Heaped less flat moved by at most 0.11 eV (10% of its mean size), but for one case whose new search missed the lowest heap, by 2.0 eV.", "energies_eV": {"heaped less flat, for the whole cluster (positive if flat is lower)": {"r²SCAN+rVV10": 0.72, "RPBE": 0.27, "PBEsol": 0.67}, "binding per atom, against lone adatoms": {"r²SCAN+rVV10": 0.16, "RPBE": 0.09, "PBEsol": 0.17}, "binding of the last atom, against a lone adatom": {"r²SCAN+rVV10": 0.26, "RPBE": 0.13, "PBEsol": 0.27}, "energy per atom over the bulk metal": {"r²SCAN+rVV10": 0.5, "RPBE": 0.31, "PBEsol": 0.46}, "binding per atom, against free atoms": {"r²SCAN+rVV10": 2.67, "RPBE": 1.71, "PBEsol": 2.63}}, "agreement_on_the_sign": {"heaped less flat, for the whole cluster (positive if flat is lower)": "all 3 methods agree", "binding per atom, against lone adatoms": "all 3 methods agree"}, "structures_in_r²SCAN+rVV10": {"surface_cell_ang": [[10.95, 0.0], [-3.65, 10.32]], "flat": {"shape": "a line", "raised_atoms": 0, "distances_between_neighbours_ang": [2.78, 2.78], "each_atom's_nearest_in_the_slab_ang": ["W 2.81, W 2.84, W 2.85, O 2.93, O 3.12", "W 2.83, W 2.88, W 2.90, O 2.98, O 3.13", "W 2.79, W 2.84, W 2.85, O 2.98, O 3.04"], "heights_over_the_clean_slab's_highest_atom_but_H_ang": [1.11, 1.19, 1.13], "largest_move_of_a_slab_atom_but_H_ang": 0.11, "bader_charge_e": -0.14, "atoms'_Hirshfeld_moments_muB": [0.0, 0.0, 0.0], "moment_of_the_cell_muB": 0.0, "work_function_eV": 4.22, "binding_within_the_cluster_lifted_off_and_frozen_eV": 2.56, "binding_of_that_frozen_cluster_to_the_slab_eV": 5.47, "distance_to_its_periodic_image_ang": 5.4, "atoms_from_its_middle_ang": ["Ag -0.94 2.62 -0.03", "Ag 0.00 0.00 0.05", "Ag 0.94 -2.62 -0.01"], "nearest_slab_atoms_ang": ["W 1.36 -1.03 -2.27", "W -0.46 4.15 -2.33", "W 0.46 1.54 -2.28", "W 2.28 -3.64 -2.29", "W -2.20 1.42 -2.27", "W -0.37 -3.75 -2.28", "W -1.29 -1.17 -2.27", "O -3.64 2.34 -1.13", "O -1.81 -2.85 -1.14", "O -2.73 -0.27 -1.13", "O 3.76 -2.80 -1.13", "O 1.98 2.39 -1.12", "O 2.90 -0.19 -1.11", "O 1.02 4.96 -1.13"]}, "heaped": {"shape": "planar", "raised_atoms": 1, "distances_between_neighbours_ang": [2.66, 2.66, 2.81], "each_atom's_nearest_in_the_slab_ang": ["W 2.82, W 2.87, W 2.87, O 2.94, O 3.11", "W 2.83, W 2.85, W 2.86, O 2.97, O 3.04", "O 4.28"], "heights_over_the_clean_slab's_highest_atom_but_H_ang": [1.13, 1.15, 3.4], "largest_move_of_a_slab_atom_but_H_ang": 0.08, "bader_charge_e": -0.07, "atoms'_Hirshfeld_moments_muB": [0.0, 0.0, 0.0], "moment_of_the_cell_muB": 0.0, "work_function_eV": 4.44, "binding_within_the_cluster_lifted_off_and_frozen_eV": 2.86, "binding_of_that_frozen_cluster_to_the_slab_eV": 4.44, "distance_to_its_periodic_image_ang": 8.1, "atoms_from_its_middle_ang": ["Ag -0.49 1.31 -0.76", "Ag 0.47 -1.33 -0.74", "Ag 0.02 0.02 1.51"], "nearest_slab_atoms_ang": ["W -0.01 2.84 -3.08", "W 0.90 0.25 -3.04", "W 1.81 -2.35 -3.04", "W -0.83 -2.47 -3.02", "W -1.76 0.12 -3.03", "O -3.19 1.05 -1.88", "O -2.27 -1.54 -1.88", "O 3.28 -1.52 -1.87", "O 2.41 1.09 -1.87", "O 1.45 3.66 -1.88"]}}, "lone_adatom": {"binding_against_the_free_atom_eV": {"r²SCAN+rVV10": 2.51, "RPBE": 1.62, "PBEsol": 2.46}, "in_r²SCAN+rVV10": {"each_atom's_nearest_in_the_slab_ang": ["W 2.79, W 2.81, W 2.81, O 2.95, O 3.03"], "heights_over_the_clean_slab's_highest_atom_but_H_ang": [1.08], "largest_move_of_a_slab_atom_but_H_ang": 0.06, "bader_charge_e": 0.01, "atoms'_Hirshfeld_moments_muB": [0.0], "moment_of_the_cell_muB": 0.0, "work_function_eV": 4.59}}, "free_atom's_unpaired_electrons": {"r²SCAN+rVV10": 1.0, "RPBE": 1.0, "PBEsol": 1.0}, "bulk_metal_cohesive_energy_eV": {"r²SCAN+rVV10": 3.17, "RPBE": 2.02, "PBEsol": 3.09}, "clean_slab_in_r²SCAN+rVV10": {"work_function_eV": 5.13}, "other_runs": "Those of the lone adatom, the clean slab and the other references are in this pair's record of two atoms, and each smaller cluster's in its own.", "run_times": ["relaxations with a learned potential, and not DFT, 4 runs (75 atoms): 1 to 15 s each on one shared H100.", "search for a cluster's structures on the learned potential PET-MAD-S v1.6.0 (75 atoms): 293 s on 8 vCPUs (Intel Xeon).", "search for a cluster's structures on the learned potential PET-OMat-S v1.0.0 (75 atoms): 182 s on 8 vCPUs (Intel Xeon).", "r²SCAN+rVV10 points of a first look at a cluster, in the DFT code, 6 runs (75 atoms): 11 to 14 s each on one H100.", "r²SCAN+rVV10 points of a first look at a cluster (first steps chosen on PET-OMat-S v1.0.0, corrected to them), in the DFT code, 4 runs (75 atoms): 15 to 32 s each on one H100.", "r²SCAN+rVV10 points of a first look at a cluster (first steps chosen on PET-MAD-S v1.6.0, corrected to them), in the DFT code (75 atoms): 17 s on one H100.", "r²SCAN+rVV10 points that relax a cluster (first steps chosen on PET-OMat-S v1.0.0, corrected to them), in the DFT code, 4 runs (75 atoms): 19 to 27 s each on one H100.", "r²SCAN+rVV10 points that relax a cluster, with the search for lower states (first steps chosen on PET-OMat-S v1.0.0, corrected to them), in the DFT code, 2 runs (75 atoms): 51 to 55 s each on one H100.", "RPBE points that relax a cluster, with the search for lower states (first steps chosen on PET-OMat-S v1.0.0, corrected to them), in the DFT code, 2 runs (75 atoms): 33 to 34 s each on one H100.", "PBEsol points that relax a cluster, with the search for lower states (first steps chosen on PET-OMat-S v1.0.0, corrected to them), in the DFT code, 2 runs (75 atoms): 34 to 46 s each on one H100.", "r²SCAN+rVV10 single points of a cluster lifted off its slab, with the search for lower states, in the DFT code, 2 runs (3 atoms): 10 to 12 s each on one H100."]}